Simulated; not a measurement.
{"series": "Diffusion of O as an interstitial along interfaces of WSi2 (C11b)", "what_changes": "the liner or cap", "about": "These values are gathered from the members' own records, and the series may have further members that aren't given here. A pair of members is compared in the methods that have both. The methods disagree on it if two put it in opposite orders, each by more than any stated margin, and it's otherwise too close to tell if one is within that margin. Signs are counted likewise. A percentage is null where the mean size is within the margin. Agreement between methods doesn't show that they're right.", "quantities": [{"quantity": "migration barrier in the easiest direction, in eV", "methods_and_checks": ["r²SCAN forms and saddles in the DFT code, from a learned potential's search, with the other methods as single points on those structures, scaled to their own lattices. They're at 0 K, with one defect in a small periodic cell. Each migration barrier counts from the lowest state in its own cell, so an interface that binds the mover can have a higher one than the crystal and still carry more. A migration barrier leaves out the cost of forming the defect. Antisites weren't sought beside a guest, while one of the host's own defects stands for any small group that was found with that atom less or more. Guests weren't tried inside the liner or cap. This sort missed its lab check, of activation energies along wires' interfaces. Differences between liners or caps were off by 0.39 eV, or 128% of their measured size. Real liners and caps are often amorphous, and ours are crystals."], "members": [{"member": "coincidence interface of tetragonal WSi2(110) with N-terminated TiN(111)", "note": "For O as an interstitial, at the interface: its lowest form also has Si of the clean cell over 0.7 Å from any site, as when the guest pushes an atom aside or takes its place, or the other material flexes. The relaxed hops of its routes don't pass that form, so its barriers assume equilibrium between the forms, and leaving it may take more.", "r²SCAN": 1.46, "PBEsol": 1.28, "RPBE": 1.33}, {"member": "coincidence interface of tetragonal WSi2(110) with Si-terminated 3C-SiC(111)", "r²SCAN": 2.25, "PBEsol": 1.9, "RPBE": 1.97}, {"member": "coincidence interface of tetragonal WSi2(110) with Ta-terminated WC-type TaN(0001)", "r²SCAN": 2.59, "PBEsol": 2.44, "RPBE": 2.29}, {"member": "coincidence interface of tetragonal WSi2(110) with Ti-terminated TiN(111)", "r²SCAN": 1.77, "PBEsol": 1.62, "RPBE": 1.55}], "agreement": {"margin": 0.05, "all methods": {"on_each_member's_sign": {"agree": 4, "disagree": 0}, "on_each_pair's_order": {"agree": 6, "disagree": 0}}, "PBEsol against r²SCAN": {"on_each_member's_sign": {"agree": 4, "disagree": 0}, "on_each_pair's_order": {"agree": 6, "disagree": 0}, "mean_difference": -0.207, "mean_absolute_difference_as_percent_of_the_mean_size": 10.3, "mean_absolute_difference_in_changes_between_members_as_percent_of_their_mean_size": 16.3}, "RPBE against r²SCAN": {"on_each_member's_sign": {"agree": 4, "disagree": 0}, "on_each_pair's_order": {"agree": 6, "disagree": 0}, "mean_difference": -0.232, "mean_absolute_difference_as_percent_of_the_mean_size": 11.5, "mean_absolute_difference_in_changes_between_members_as_percent_of_their_mean_size": 14.7}}}, {"quantity": "segregation energy of the lowest state, in eV (negative where it's bound)", "methods_and_checks": ["r²SCAN forms and saddles in the DFT code, from a learned potential's search, with the other methods as single points on those structures, scaled to their own lattices. They're at 0 K, with one defect in a small periodic cell. Each migration barrier counts from the lowest state in its own cell, so an interface that binds the mover can have a higher one than the crystal and still carry more. A migration barrier leaves out the cost of forming the defect. Antisites weren't sought beside a guest, while one of the host's own defects stands for any small group that was found with that atom less or more. Guests weren't tried inside the liner or cap. This sort missed its lab check, of activation energies along wires' interfaces. Differences between liners or caps were off by 0.39 eV, or 128% of their measured size. Real liners and caps are often amorphous, and ours are crystals. The perfect crystal's energy, from which a segregation energy counts, is corrected to a cell of 432 sites, by a method's own change there, or else by that of r²SCAN (or RPBE, for RPBE+D4). In MoSi2 and WSi2 a defect's energy can converge slowly with the cell's size. So a weak binding's sign may differ at a lower coverage. "], "members": [{"member": "coincidence interface of tetragonal WSi2(110) with N-terminated TiN(111)", "note": "For O as an interstitial, at the interface: its lowest form also has Si of the clean cell over 0.7 Å from any site, as when the guest pushes an atom aside or takes its place, or the other material flexes. The relaxed hops of its routes don't pass that form, so its barriers assume equilibrium between the forms, and leaving it may take more.", "r²SCAN": -4.19, "PBEsol": -3.83, "RPBE": -3.79}, {"member": "coincidence interface of tetragonal WSi2(110) with Si-terminated 3C-SiC(111)", "r²SCAN": -4.72, "PBEsol": -4.14, "RPBE": -4.09}, {"member": "coincidence interface of tetragonal WSi2(110) with Ta-terminated WC-type TaN(0001)", "r²SCAN": -4.42, "PBEsol": -4.07, "RPBE": -3.93}, {"member": "coincidence interface of tetragonal WSi2(110) with Ti-terminated TiN(111)", "r²SCAN": -4.03, "PBEsol": -3.73, "RPBE": -3.59}], "agreement": {"margin": 0.05, "all methods": {"on_each_member's_sign": {"agree": 4, "disagree": 0}, "on_each_pair's_order": {"agree": 6, "disagree": 0}}, "PBEsol against r²SCAN": {"on_each_member's_sign": {"agree": 4, "disagree": 0}, "on_each_pair's_order": {"agree": 6, "disagree": 0}, "mean_difference": 0.398, "mean_absolute_difference_as_percent_of_the_mean_size": 9.2, "mean_absolute_difference_in_changes_between_members_as_percent_of_their_mean_size": 37.0}, "RPBE against r²SCAN": {"on_each_member's_sign": {"agree": 4, "disagree": 0}, "on_each_pair's_order": {"agree": 6, "disagree": 0}, "mean_difference": 0.49, "mean_absolute_difference_as_percent_of_the_mean_size": 11.3, "mean_absolute_difference_in_changes_between_members_as_percent_of_their_mean_size": 32.2}}}, {"quantity": "migration barrier in the easiest direction less the perfect crystal's, in eV", "methods_and_checks": ["r²SCAN forms and saddles in the DFT code, from a learned potential's search, with the other methods as single points on those structures, scaled to their own lattices. They're at 0 K, with one defect in a small periodic cell. Each migration barrier counts from the lowest state in its own cell, so an interface that binds the mover can have a higher one than the crystal and still carry more. A migration barrier leaves out the cost of forming the defect. Antisites weren't sought beside a guest, while one of the host's own defects stands for any small group that was found with that atom less or more. Guests weren't tried inside the liner or cap. This sort missed its lab check, of activation energies along wires' interfaces. Differences between liners or caps were off by 0.39 eV, or 128% of their measured size. Real liners and caps are often amorphous, and ours are crystals."], "members": [{"member": "coincidence interface of tetragonal WSi2(110) with N-terminated TiN(111)", "note": "For O as an interstitial, at the interface: its lowest form also has Si of the clean cell over 0.7 Å from any site, as when the guest pushes an atom aside or takes its place, or the other material flexes. The relaxed hops of its routes don't pass that form, so its barriers assume equilibrium between the forms, and leaving it may take more.", "r²SCAN": 0.51, "PBEsol": 0.32, "RPBE": 0.45}, {"member": "coincidence interface of tetragonal WSi2(110) with Si-terminated 3C-SiC(111)", "r²SCAN": 1.3, "PBEsol": 0.94, "RPBE": 1.1}, {"member": "coincidence interface of tetragonal WSi2(110) with Ta-terminated WC-type TaN(0001)", "r²SCAN": 1.64, "PBEsol": 1.48, "RPBE": 1.41}, {"member": "coincidence interface of tetragonal WSi2(110) with Ti-terminated TiN(111)", "r²SCAN": 0.82, "PBEsol": 0.66, "RPBE": 0.67}], "agreement": {"margin": 0.05, "all methods": {"on_each_member's_sign": {"agree": 4, "disagree": 0}, "on_each_pair's_order": {"agree": 6, "disagree": 0}}, "PBEsol against r²SCAN": {"on_each_member's_sign": {"agree": 4, "disagree": 0}, "on_each_pair's_order": {"agree": 6, "disagree": 0}, "mean_difference": -0.217, "mean_absolute_difference_as_percent_of_the_mean_size": 20.4, "mean_absolute_difference_in_changes_between_members_as_percent_of_their_mean_size": 16.3}, "RPBE against r²SCAN": {"on_each_member's_sign": {"agree": 4, "disagree": 0}, "on_each_pair's_order": {"agree": 6, "disagree": 0}, "mean_difference": -0.16, "mean_absolute_difference_as_percent_of_the_mean_size": 15.0, "mean_absolute_difference_in_changes_between_members_as_percent_of_their_mean_size": 14.5}}}, {"quantity": "activation energy of that mover's dilute flux in the easiest direction less the perfect crystal's, in eV (with the segregation energy counted)", "methods_and_checks": ["r²SCAN forms and saddles in the DFT code, from a learned potential's search, with the other methods as single points on those structures, scaled to their own lattices. They're at 0 K, with one defect in a small periodic cell. Each migration barrier counts from the lowest state in its own cell, so an interface that binds the mover can have a higher one than the crystal and still carry more. A migration barrier leaves out the cost of forming the defect. Antisites weren't sought beside a guest, while one of the host's own defects stands for any small group that was found with that atom less or more. Guests weren't tried inside the liner or cap. This sort missed its lab check, of activation energies along wires' interfaces. Differences between liners or caps were off by 0.39 eV, or 128% of their measured size. Real liners and caps are often amorphous, and ours are crystals. The perfect crystal's energy, from which a segregation energy counts, is corrected to a cell of 432 sites, by a method's own change there, or else by that of r²SCAN (or RPBE, for RPBE+D4). In MoSi2 and WSi2 a defect's energy can converge slowly with the cell's size. So a weak binding's sign may differ at a lower coverage. "], "members": [{"member": "coincidence interface of tetragonal WSi2(110) with N-terminated TiN(111)", "note": "For O as an interstitial, at the interface: its lowest form also has Si of the clean cell over 0.7 Å from any site, as when the guest pushes an atom aside or takes its place, or the other material flexes. The relaxed hops of its routes don't pass that form, so its barriers assume equilibrium between the forms, and leaving it may take more.", "r²SCAN": -3.69, "PBEsol": -3.51, "RPBE": -3.34}, {"member": "coincidence interface of tetragonal WSi2(110) with Si-terminated 3C-SiC(111)", "r²SCAN": -3.42, "PBEsol": -3.2, "RPBE": -2.99}, {"member": "coincidence interface of tetragonal WSi2(110) with Ta-terminated WC-type TaN(0001)", "r²SCAN": -2.78, "PBEsol": -2.59, "RPBE": -2.52}, {"member": "coincidence interface of tetragonal WSi2(110) with Ti-terminated TiN(111)", "r²SCAN": -3.21, "PBEsol": -3.07, "RPBE": -2.91}], "agreement": {"margin": 0.05, "all methods": {"on_each_member's_sign": {"agree": 4, "disagree": 0}, "on_each_pair's_order": {"agree": 6, "disagree": 0}}, "PBEsol against r²SCAN": {"on_each_member's_sign": {"agree": 4, "disagree": 0}, "on_each_pair's_order": {"agree": 6, "disagree": 0}, "mean_difference": 0.182, "mean_absolute_difference_as_percent_of_the_mean_size": 5.6, "mean_absolute_difference_in_changes_between_members_as_percent_of_their_mean_size": 8.5}, "RPBE against r²SCAN": {"on_each_member's_sign": {"agree": 4, "disagree": 0}, "on_each_pair's_order": {"agree": 6, "disagree": 0}, "mean_difference": 0.335, "mean_absolute_difference_as_percent_of_the_mean_size": 10.2, "mean_absolute_difference_in_changes_between_members_as_percent_of_their_mean_size": 19.0}}}]}